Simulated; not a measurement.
{"formula": "MgPdAl3", "space_group": "Pnma", "property": "Bader charges", "method": {"name": "r²SCAN, with Bader's analysis of the density", "program": "our DFT code", "known_error": "In our tests on over 100 crystals, our DFT code's and VASP's mean charges of an element differed by 0.01 e in the median, and by about 0.3 e at most, in perchlorates, where our DFT code's match a calculation with all the electrons."}, "notes": ["Sites are numbered by element in the order of the structure's list, and are given only where an element's atoms differ by 0.05 e or more.", "A Bader charge is not an oxidation state: in a salt it's usually smaller, and in an alloy it also counts how the atoms share the space.", "Our own script averages the atoms' charges, and gives any maximum of the density on a bond between two like atoms of a non-metal or metalloid to those atoms.", "Electrons between the atoms, as in an electride, count as an atom's unless the density has a maximum there."], "caution": "The crystal's structure or ground state is in some doubt; see the notes after the results.", "structure": {"cell": {"a": 8.269, "b": 3.941, "c": 10.796}, "sites": [["Mg", "4c", 0.1567, 0.25, -0.0149], ["Pd", "4c", 0.1563, 0.25, 0.3714], ["Al", "4c", 0.0402, 0.25, 0.5884], ["Al", "4c", 0.3187, 0.25, 0.7151], ["Al", "4c", 0.4355, 0.25, 0.286]], "relaxed_in": "r²SCAN", "starting_structure": "a guess, made by putting other elements into a known structure and scaling its cell"}, "values": {"mean_charges_e": {"Mg": 1.53, "Pd": -3.77, "Al": 0.75}, "charges_of_unlike_sites_e": {"Al1": 1.22, "Al2": 0.38, "Al3": 0.65}, "mean_basin_volumes_Å3": {"Mg": 7.4, "Pd": 34.7, "Al": 15.3}}, "ground_state": {"method": "r²SCAN", "program": "our DFT code", "energy_above_hull_meV_per_atom": 61, "magnetic_order": "none"}, "notes_on_the_results": {"notes": ["The remaining notes are on the crystal's structure and ground state.", "The crystal's relaxation moved far from the starting structure."]}, "run_times": {"this_property": ["Our DFT code, r²SCAN single point with Bader charges (20 atoms, 264 k-points): 34 s on 16 vCPUs (AMD EPYC)."]}}